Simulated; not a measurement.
{"formula": "Ta2Ru3Ga", "space_group": "P4/mmm", "property": "magnetic ground state among collinear orders", "method": {"name": "r²SCAN", "program": "dft", "known_error": "On metals with no moment on V to Ni or in an f shell in our tests, it told rightly whether a magnet has a net moment or is an antiferromagnet in 4 of 7, gave moments to 7 of 18 that have no magnetic order, and made weak magnets' moments several times too large. Its competing phases and elements may have used any of our builds. Put on one zero, their energies agreed within 0.13 meV per atom in nine of ten, but about one magnetic run in fifty ended in another state."}, "notes": ["The moments are spins alone, and a site's is that within a sphere whose radius is about 0.4 of its atom's shortest bond.", "A label such as Ru1 counts that element's sites, in the structure's order.", "The values with spin–orbit coupling rest on a further run, with no atom moved and the spins started along c. All the others leave it out.", "The magnetic orders were compared without spin–orbit coupling, which is strong on Ru, and can change which is lowest."], "caution": "Some of these results are doubtful; see the notes after them.", "values": {"magnetic_order": "antiferromagnetic", "kind_of_order_is_decided_in_this_method": false, "net_moment_μB_per_formula_unit": 0.0, "site_moments_μB": {"Ru1": [0.37, -0.37], "Ru2": [0.05, -0.05]}, "with_spin_orbit": {"sizes_of_spin_moments_μB": {"Ru": {"from": 0.04, "to": 0.38}}}, "without_it_on_the_same_k_points": {"sizes_of_spin_moments_μB": {"Ru": {"from": 0.04, "to": 0.38}}}, "list_of_orders": [{"order": "the ground state's order (spins opposed in none of the Ru1–Ru1 pairs at 3.14 Å and all at 9.15 Å)", "energy_meV_per_magnetic_atom": -0.4}, {"order": "spins opposed in none of the Ru1–Ru1 pairs at 3.14 Å and half at 9.15 Å", "energy_meV_per_magnetic_atom": -0.4}, {"order": "parallel spins", "energy_meV_per_magnetic_atom": 0}, {"order": "spins opposed in half of the Ru1–Ru1 pairs at 3.14 Å and none at 9.15 Å (0.2 μB on Ru)", "energy_meV_per_magnetic_atom": 9.8}]}, "structure": {"cell": {"a": 3.136, "c": 9.151}, "sites": [["Ta", "2g", 0, 0, 0.1737], ["Ru", "1c", 0.5, 0.5, 0], ["Ru", "2h", 0.5, 0.5, 0.3385], ["Ga", "1b", 0, 0, 0.5]], "relaxed_in": "r²SCAN", "starting_structure": "a guess, made by putting other elements into a known structure and scaling its cell"}, "ground_state": {"method": "r²SCAN", "program": "dft", "energy_above_hull_meV_per_atom": 92}, "notes_on_the_results": {"notes": ["By their coarse meshes of k-points, the list's energies can be several meV off.", "The magnetic order is undecided, since the lowest states are too close to rank with confidence. One of them has a net moment of 0.4 μB per formula unit, and the values are for another. Spins are parallel out to 8.87 Å, and opposed in all of the Ru1–Ru1 pairs at 9.15 Å and in none at 9.41 Å. The spins form alternating (001) layers, 9.2 Å apart. DFT often gives a metal weak moments that the real one lacks, so this one's may not be real.", "This is the lowest state found from 13 collinear starts. The list's distances and energies, per magnetic atom, are from rougher runs with fewer k-points, on the structure relaxed from parallel spins. With the full k-points, and relaxed only where that promised a gain, this state lies 0.8 meV per magnetic atom below parallel spins. Relaxing this order promised next to no gain, so its structure is the one to which the parallel start relaxed. The list leaves out further states, from +9.9 up. The atoms that count as magnetic here are 1/3 of the Ru."]}}